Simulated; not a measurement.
{"series": "Wet etching by H₃O⁺ (hydrolysis), with 1 further water molecule: Si–NH₂, with NH₂ or OH on the centre", "what_changes": "the number of OH groups on the centre", "about": "These values are gathered from the members' own records, and the series may have further members that aren't given here. A pair of members is compared in the methods that have both. The methods disagree on it if two put it in opposite orders, each by more than any stated margin, and it's otherwise too close to tell if one is within that margin. Signs are counted likewise. A percentage is null where the mean size is within the margin. Agreement between methods doesn't show that they're right.", "quantities": [{"quantity": "the free-energy barrier at 25 °C, in kJ/mol, as the largest rise from the separate reactants, their complex or an intermediate", "methods_and_checks": ["Each cluster is a free molecule, whose name gives the bond that breaks after a dash, or as atoms 1 and 2 of its SMILES, and one step's rate isn't a film's etch rate. The functionals' values are def2-TZVPD single points by PySCF 2.15.1, in SMD water unless another continuum is named, on B3LYP-D4's structures, which a learned potential proposed, and with B3LYP-D4's vibrations. Any CCSD(T) is Psi4 1.11's DLPNO, with MP2's correction to the basis limit and ωB97M-V's solvation. The separate reactants are the cluster alone, and the etchant with its waters, each at 1 mol/L but for water, which is pure. Every method's barrier is along the path whose top is the lowest found by ωB97M-V, though it may start from a minimum beside that path, and every method's highest free energy is on that same path, which needn't be the lowest by the other methods. These calculations missed their check against measurements. ωB97M-V's barriers are 13 kJ/mol (17%) off on average for molecules in water, and order 49 of 53 clearly different pairs rightly, but its differences are about as far off as the measured ones are large. Against films' etch rates it's 27 kJ/mol (30%) off for Si, Ge and their compounds, and 44 (54%) too low for metals' oxides. It orders only 24 of 35 clear pairs of films rightly, and wrongly makes nitride faster than silica in dilute HF, and Ge slower than Si in H₂O₂.", "The continuum alone hydrates a small ion too weakly, so with few waters the separate reactants lie too high, by tens of kJ/mol where there are none, and the levels above them are too low. The barrier can still be much higher, with so little water to carry a proton or hydrate the group that leaves.", "Water's own path also runs in such a bath, so a barrier above water's doesn't mean that this etchant slows the step."], "members": [{"member": "Si(NH₂)₃–NH₂", "note": "Associative.", "ωB97M-V": 32.7, "PBE0-D3(BJ)": 35.6, "r²SCAN-D4": 35.8, "LC-ωPBE-D3(BJ)": 38.4, "CCSD(T)": 37.7, "ωB97M-V in C-PCM": 30.7}, {"member": "Si(OH)₃–NH₂", "note": "Associative.", "ωB97M-V": 36.1, "PBE0-D3(BJ)": 41.2, "r²SCAN-D4": 36.0, "LC-ωPBE-D3(BJ)": 41.0, "CCSD(T)": 39.6, "ωB97M-V in C-PCM": 44.7}], "agreement": {"margin": 4.0, "all methods": {"on_each_member's_sign": {"agree": 2, "disagree": 0}, "on_each_pair's_order": {"agree": 0, "disagree": 0, "too_close_to_tell": 1}}, "PBE0-D3(BJ) against ωB97M-V": {"on_each_member's_sign": {"agree": 2, "disagree": 0}, "on_each_pair's_order": {"agree": 0, "disagree": 0, "too_close_to_tell": 1}, "mean_difference": 4.0, "mean_absolute_difference_as_percent_of_the_mean_size": 11.6, "mean_absolute_difference_in_changes_between_members_as_percent_of_their_mean_size": null}, "r²SCAN-D4 against ωB97M-V": {"on_each_member's_sign": {"agree": 2, "disagree": 0}, "on_each_pair's_order": {"agree": 0, "disagree": 0, "too_close_to_tell": 1}, "mean_difference": 1.5, "mean_absolute_difference_as_percent_of_the_mean_size": 4.7, "mean_absolute_difference_in_changes_between_members_as_percent_of_their_mean_size": null}, "LC-ωPBE-D3(BJ) against ωB97M-V": {"on_each_member's_sign": {"agree": 2, "disagree": 0}, "on_each_pair's_order": {"agree": 0, "disagree": 0, "too_close_to_tell": 1}, "mean_difference": 5.3, "mean_absolute_difference_as_percent_of_the_mean_size": 15.4, "mean_absolute_difference_in_changes_between_members_as_percent_of_their_mean_size": null}, "CCSD(T) against ωB97M-V": {"on_each_member's_sign": {"agree": 2, "disagree": 0}, "on_each_pair's_order": {"agree": 0, "disagree": 0, "too_close_to_tell": 1}, "mean_difference": 4.25, "mean_absolute_difference_as_percent_of_the_mean_size": 12.4, "mean_absolute_difference_in_changes_between_members_as_percent_of_their_mean_size": null}, "ωB97M-V in C-PCM against ωB97M-V": {"on_each_member's_sign": {"agree": 2, "disagree": 0}, "on_each_pair's_order": {"agree": 0, "disagree": 0, "too_close_to_tell": 1}, "mean_difference": 3.3, "mean_absolute_difference_as_percent_of_the_mean_size": 15.4, "mean_absolute_difference_in_changes_between_members_as_percent_of_their_mean_size": null}}}, {"quantity": "the path's highest free energy above the separate reactants at 25 °C, in kJ/mol", "methods_and_checks": ["Each cluster is a free molecule, whose name gives the bond that breaks after a dash, or as atoms 1 and 2 of its SMILES, and one step's rate isn't a film's etch rate. The functionals' values are def2-TZVPD single points by PySCF 2.15.1, in SMD water unless another continuum is named, on B3LYP-D4's structures, which a learned potential proposed, and with B3LYP-D4's vibrations. Any CCSD(T) is Psi4 1.11's DLPNO, with MP2's correction to the basis limit and ωB97M-V's solvation. The separate reactants are the cluster alone, and the etchant with its waters, each at 1 mol/L but for water, which is pure. Every method's barrier is along the path whose top is the lowest found by ωB97M-V, though it may start from a minimum beside that path, and every method's highest free energy is on that same path, which needn't be the lowest by the other methods. These calculations missed their check against measurements. ωB97M-V's barriers are 13 kJ/mol (17%) off on average for molecules in water, and order 49 of 53 clearly different pairs rightly, but its differences are about as far off as the measured ones are large. Against films' etch rates it's 27 kJ/mol (30%) off for Si, Ge and their compounds, and 44 (54%) too low for metals' oxides. It orders only 24 of 35 clear pairs of films rightly, and wrongly makes nitride faster than silica in dilute HF, and Ge slower than Si in H₂O₂.", "The continuum alone hydrates a small ion too weakly, so with few waters the separate reactants lie too high, by tens of kJ/mol where there are none, and the levels above them are too low. The barrier can still be much higher, with so little water to carry a proton or hydrate the group that leaves.", "Water's own path also runs in such a bath, so a barrier above water's doesn't mean that this etchant slows the step."], "members": [{"member": "Si(NH₂)₃–NH₂", "ωB97M-V": -17.6, "PBE0-D3(BJ)": -25.7, "r²SCAN-D4": -24.4, "LC-ωPBE-D3(BJ)": -26.4, "CCSD(T)": -15.1, "ωB97M-V in C-PCM": -32.0}, {"member": "Si(OH)₃–NH₂", "ωB97M-V": 6.3, "PBE0-D3(BJ)": 9.3, "r²SCAN-D4": 5.8, "LC-ωPBE-D3(BJ)": 11.2, "CCSD(T)": 6.5, "ωB97M-V in C-PCM": 1.5}], "agreement": {"margin": 4.0, "all methods": {"on_each_member's_sign": {"agree": 1, "disagree": 0, "too_close_to_tell": 1}, "on_each_pair's_order": {"agree": 1, "disagree": 0}}, "PBE0-D3(BJ) against ωB97M-V": {"on_each_member's_sign": {"agree": 2, "disagree": 0}, "on_each_pair's_order": {"agree": 1, "disagree": 0}, "mean_difference": -2.55, "mean_absolute_difference_as_percent_of_the_mean_size": 46.4, "mean_absolute_difference_in_changes_between_members_as_percent_of_their_mean_size": 46.4}, "r²SCAN-D4 against ωB97M-V": {"on_each_member's_sign": {"agree": 2, "disagree": 0}, "on_each_pair's_order": {"agree": 1, "disagree": 0}, "mean_difference": -3.65, "mean_absolute_difference_as_percent_of_the_mean_size": 30.5, "mean_absolute_difference_in_changes_between_members_as_percent_of_their_mean_size": 26.4}, "LC-ωPBE-D3(BJ) against ωB97M-V": {"on_each_member's_sign": {"agree": 2, "disagree": 0}, "on_each_pair's_order": {"agree": 1, "disagree": 0}, "mean_difference": -1.95, "mean_absolute_difference_as_percent_of_the_mean_size": 57.3, "mean_absolute_difference_in_changes_between_members_as_percent_of_their_mean_size": 57.3}, "CCSD(T) against ωB97M-V": {"on_each_member's_sign": {"agree": 2, "disagree": 0}, "on_each_pair's_order": {"agree": 1, "disagree": 0}, "mean_difference": 1.35, "mean_absolute_difference_as_percent_of_the_mean_size": 11.3, "mean_absolute_difference_in_changes_between_members_as_percent_of_their_mean_size": 9.6}, "ωB97M-V in C-PCM against ωB97M-V": {"on_each_member's_sign": {"agree": 1, "disagree": 0, "too_close_to_tell": 1}, "on_each_pair's_order": {"agree": 1, "disagree": 0}, "mean_difference": -9.6, "mean_absolute_difference_as_percent_of_the_mean_size": 80.3, "mean_absolute_difference_in_changes_between_members_as_percent_of_their_mean_size": 40.2}}}]}